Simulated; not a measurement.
{"formula": "Ba5Bi2O9(O2)", "space_group": "C2", "property": "elastic stiffness", "method": {"name": "r²SCAN, from the stresses under small strains with the atoms relaxed, at 0 K", "program": "dft", "known_error": "In our tests of r²SCAN on semiconductors and insulators without moments, the bulk modulus was typically 6% from the measured one (167 crystals), and the shear modulus 4%, mostly too high (57)."}, "notes": ["The values leave out spin–orbit coupling.", "The remaining notes are on the crystal's structure and ground state.", "The gap in r²SCAN is typically 20 to 30% too narrow, by our tests."], "caution": "Some of these results are doubtful; see the notes after them.", "values": {"bulk_modulus_GPa": null, "shear_modulus_GPa": null, "young_modulus_GPa": null, "poisson_ratio": null, "elastically_stable": null, "elastic_constants_GPa": null, "density_g_per_cm3": 6.84}, "structure": {"cell": {"a": 6.207, "b": 10.704, "c": 18.753, "beta": 93.01}, "sites": [["Ba", "2a", 0, 0, 0], ["Ba", "2b", 0, 0.3179, 0.5], ["Ba", "4c", 0.002, 0.6572, 0.617], ["Ba", "4c", 0.0019, 0.6565, 0.1172], ["Ba", "4c", 0.0081, 0.3168, 0.727], ["Ba", "4c", 0.0135, 0.9897, 0.2267], ["Bi", "4c", 0.0183, 0.3265, 0.9196], ["Bi", "4c", 0.0157, 0.9897, 0.4196], ["O", "2a", 0, 0.478, 0], ["O", "2b", 0, 0.8367, 0.5], ["O", "4c", 0.039, 0.1608, 0.3733], ["O", "4c", 0.0454, 0.1582, 0.8701], ["O", "4c", 0.0886, 0.7074, 0.2512], ["O", "4c", 0.1194, 0.6368, 0.7516], ["O", "4c", 0.1925, 0.4107, 0.1524], ["O", "4c", 0.206, 0.9146, 0.652], ["O", "4c", 0.2189, 0.4135, 0.6236], ["O", "4c", 0.2127, 0.9045, 0.1204], ["O", "4c", 0.2255, 0.0591, 0.5104], ["O", "4c", 0.2237, 0.2547, 0.0118]], "relaxed_in": "r²SCAN", "starting_structure": "a guess, made by putting other elements into another crystal's structure, and relaxing or resizing it with learned potentials"}, "ground_state": {"method": "r²SCAN", "program": "dft", "energy_above_hull_meV_per_atom": 5, "magnetic_order": "none"}, "notes_on_the_results": {"notes": ["A strain of about 1% moves atoms by up to 1.00 Å, too far for the stresses to be taken as linear in it, so there are no reliable elastic constants. The crystal is very soft along that motion, or unstable. Atoms of the site O3, counting that element's sites in the structure's order, move furthest, one of them roughly along [2−11], under the strain ε₂ = +1%, ε₄ = −1.5% (x along a and y in the plane of a and b).", "A linear fit to the stresses all the same gives, in GPa, C₁₁ = 96.7, C₁₂ = 30.4, C₁₃ = 49.5, C₂₂ = 57.6, C₂₃ = 42.9, C₃₃ = 157, C₄₄ = 9.7, C₅₅ = 34.4, C₆₆ = 29.8, C₁₅ = 12.0, C₂₅ = −6.0, C₃₅ = 1.3, C₄₆ = 2.1 (atoms relaxed under strains of about 1%, x along a and y in the plane of a and b). Hill's mean of those gives a bulk modulus of 55.6 GPa and a shear modulus of 23.5 GPa. These numbers may be far off, and don't count as results."]}, "run_times": {"this_property": ["r²SCAN relaxation in a fixed cell for the elastic constants, 8 runs (36 atoms, 32 k-points): from 54 s (6 steps) to 4.2 min (16 steps) on 16 vCPUs (AMD EPYC), summing to 16 min."]}}